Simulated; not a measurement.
{"series": "Adsorption of HfCl4 on monoclinic ZrO₂(-111), beyond DFT", "what_changes": "how the surface is ended", "about": "These values are gathered from the members' own records, and the series may have further members that aren't given here. A pair of members is compared in the methods that have both. The methods disagree on it if two put it in opposite orders, each by more than any stated margin, and it's otherwise too close to tell if one is within that margin. Signs are counted likewise. A percentage is null where the mean size is within the margin. Agreement between methods doesn't show that they're right.", "quantities": [{"quantity": "adsorption energy, in eV", "methods_and_checks": ["Plane-wave PAW DFT, with one adsorbate in a periodic slab's cell. A learned potential proposed the poses, r²SCAN+rVV10 relaxed the best, and the other functionals took its lowest structure, which they relaxed again on metals and left as it was elsewhere, so another form may be lower in them. Each value is for the lowest structure found in which the adsorbate stays whole, counted from the clean slab and the free adsorbate, and is negative for binding. A member that reacted in every start, or in effect in its lowest structure, is missing. Reactions weren't searched for and no barrier was calculated, so a member with no remark on a lower product may be only metastable too. Members can also differ in their cell, as each one's coverage shows, and unlike surfaces in their slab's thickness and in how fully they're ended. The methods beyond DFT are single points on r²SCAN+rVV10's structures. The RPA takes the whole slab and PBEsol's orbitals, and rSE adds renormalised single excitations. A CCSD(T)-corrected value is RPA+rSE's on the slab, or failing that r²SCAN+rVV10's, plus CCSD(T)'s difference from it on a capped cluster."], "members": [{"member": "bare monoclinic ZrO₂(-111)", "note": "0.8 per nm²; Hf bonded to the surface's O at 1.99 Å, with 1 Hf–Cl bond much stretched; in r²SCAN+rVV10 its class is unchecked against measurements; its own record has a doubt; in RPA+rSE its class is unchecked against measurements", "RPA+rSE": -3.52, "RPA": -3.2, "r²SCAN+rVV10": -3.42, "rev-vdW-DF2": -2.88, "RPBE-D3": -2.45, "HSE06-D3": -3.71, "ωB97M-V": -3.7}, {"member": "fluorinated monoclinic ZrO₂(-111), with 18.0 F per nm²", "note": "0.8 per nm²; Cl bonded to the surface's Zr at 2.50 Å, with 1 Hf–Cl bond much stretched, with 2 Zr–F bonds of the slab opened; counted from a metastable form of the clean slab; in r²SCAN+rVV10 its class is unchecked against measurements; its own record has a doubt; in RPA+rSE its class is unchecked against measurements", "RPA+rSE": -1.52, "RPA": -1.39, "r²SCAN+rVV10": -1.46, "rev-vdW-DF2": -1.1, "RPBE-D3": -0.78, "HSE06-D3": -1.69, "ωB97M-V": -1.58}, {"member": "hydroxylated monoclinic ZrO₂(-111), with 4.5 bridging OH per nm²", "note": "0.8 per nm²; Hf bonded to the surface's O at 2.10 Å, hydrogen-bonded, with 1 Zr–O bond of the slab opened; in r²SCAN+rVV10 its class is unchecked against measurements; in RPA+rSE its class is unchecked against measurements", "RPA+rSE": -3.32, "RPA": -3.26, "r²SCAN+rVV10": -3.46, "rev-vdW-DF2": -2.94, "RPBE-D3": -2.65, "HSE06-D3": -3.88, "ωB97M-V": -3.7}], "agreement": {"margin": 0.05, "all methods": {"on_each_member's_sign": {"agree": 3, "disagree": 0}, "on_each_pair's_order": {"agree": 2, "disagree": 1}}, "RPA against RPA+rSE": {"on_each_member's_sign": {"agree": 3, "disagree": 0}, "on_each_pair's_order": {"agree": 2, "disagree": 1}, "mean_difference": 0.17, "mean_absolute_difference_as_percent_of_the_mean_size": 6.1, "mean_absolute_difference_in_changes_between_members_as_percent_of_their_mean_size": 13.0}, "r²SCAN+rVV10 against RPA+rSE": {"on_each_member's_sign": {"agree": 3, "disagree": 0}, "on_each_pair's_order": {"agree": 2, "disagree": 0, "too_close_to_tell": 1}, "mean_difference": 0.00667, "mean_absolute_difference_as_percent_of_the_mean_size": 3.6, "mean_absolute_difference_in_changes_between_members_as_percent_of_their_mean_size": 12.0}, "rev-vdW-DF2 against RPA+rSE": {"on_each_member's_sign": {"agree": 3, "disagree": 0}, "on_each_pair's_order": {"agree": 2, "disagree": 1}, "mean_difference": 0.48, "mean_absolute_difference_as_percent_of_the_mean_size": 17.2, "mean_absolute_difference_in_changes_between_members_as_percent_of_their_mean_size": 13.0}, "RPBE-D3 against RPA+rSE": {"on_each_member's_sign": {"agree": 3, "disagree": 0}, "on_each_pair's_order": {"agree": 2, "disagree": 1}, "mean_difference": 0.827, "mean_absolute_difference_as_percent_of_the_mean_size": 29.7, "mean_absolute_difference_in_changes_between_members_as_percent_of_their_mean_size": 20.0}, "HSE06-D3 against RPA+rSE": {"on_each_member's_sign": {"agree": 3, "disagree": 0}, "on_each_pair's_order": {"agree": 2, "disagree": 1}, "mean_difference": -0.307, "mean_absolute_difference_as_percent_of_the_mean_size": 11.0, "mean_absolute_difference_in_changes_between_members_as_percent_of_their_mean_size": 19.5}, "ωB97M-V against RPA+rSE": {"on_each_member's_sign": {"agree": 3, "disagree": 0}, "on_each_pair's_order": {"agree": 2, "disagree": 0, "too_close_to_tell": 1}, "mean_difference": -0.207, "mean_absolute_difference_as_percent_of_the_mean_size": 7.4, "mean_absolute_difference_in_changes_between_members_as_percent_of_their_mean_size": 16.0}}}]}